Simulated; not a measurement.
{"reaction": "WF4I2 + HI → WF3I3 + HF", "what": "Protolysis in the gas: the I of HI takes the place of F on W, and that leaves with its H.", "about": "One reaction of two uncharged molecules in the gas. The first is a precursor for atomic layer or chemical vapour deposition, a fragment of one or the product of its earlier exchanges, and the other a co-reactant, etchant, by-product or radical that it may meet. Such reactions run where doses overlap, and are only analogues of those on a surface. The reaction was listed by rule, so the same pair may react faster in another way, and its molecules may never have been made. Each is taken as a monomer, though some, such as BH3 and many of Al's, dimerise. Formulas show which atoms are joined, and no multiple bonds.", "method": {"program": "PySCF 2.15.1, in Gaussian basis sets with density fitting. Elements beyond Kr have scalar-relativistic core potentials, and lighter ones no relativity.", "search": "The learned potential OrbMol-v2 searched each molecule's shapes, conformers and spins. It sought the path from random guesses with the bonds half made, and by drawing the free molecules together, and followed each saddle down on both sides. Isomers of one complex are taken to interconvert freely.", "structures": "The lowest few forms of each molecule and the lowest path's saddles were relaxed in ωB97X-D3(BJ), in def2-TZVP with def2-SVP on C and H. So were that path's intermediates, and the reactants' complex and the deepest one where the potential binds them by over 34 kJ/mol, in one whole spin. That functional also gave the harmonic vibrations (by finite differences), the dipoles, the Mayer bond orders and the Hirshfeld charges, whose free atoms are spherical, spin-restricted Hartree–Fock ones.", "energies": "Single points on those structures in def2-TZVPD, with no counterpoise correction. ωB97M-V is the main method, and each molecule has the spin that is lowest in it. Open shells are unrestricted, and so is a singlet saddle, pair's complex or molecule with a partly filled d shell, where ωB97X-D3(BJ) finds that lower. Those states were tested for stability only in that functional, from which the others start. The d⁰ molecules of Cr, Ru and Os were tested too, unless a doubt says otherwise, but are taken as open shells only where all four functionals prefer that by 8 kJ/mol or more, since exact exchange favours it. Other singlet molecules are restricted and untested. r²SCAN has no exact exchange, and usually puts barriers too low. Spin–orbit coupling is left out, but for the levels of free O, OH and halogen atoms, which are from separate first-order PBE0 runs in our DFT code.", "CCSD(T)": "On restricted Hartree–Fock orbitals with a frozen core, in def2-TZVPP, plus MP2's change on going to def2-QZVPP. It isn't extrapolated to a complete basis. Transition metals' outer s and p shells, and the d shells of Ga to Br and In to I, are correlated in these valence bases with no counterpoise correction, which overbinds their saddles and complexes (by up to 26 kJ/mol, or 39%, in a few tests in MP2).", "thermal_terms": "Ideal gases at 1 bar, of rigid rotors with unscaled harmonic vibrations, each in one conformer. The entropy of modes under about 100 cm⁻¹ is damped by Grimme's formula. All the methods share these terms.", "rates": "Transition-state theory from the free reactants over each saddle, with Eckart's tunnelling. That is in series with their meeting, as hard spheres 5 Å across, and with the products' parting, by detailed balance with such a meeting (or for a single product, with its falling apart at kT/h). They're forward rates, in the limit of high pressure, with any complex in a steady state. An error of 10 kJ/mol changes one eightfold at 300 °C. The shared entropies' error can be tenfold too, and isn't in the spread."}, "known_errors": ["Against measurements on small molecules, ωB97M-V missed three of our five marks. Its reaction enthalpies are off by 7 kJ/mol on average (8%) in 27 cases with no transition metal, which passed, and by 20 (24%) in 14 with one, which missed. Its 16 rates of abstraction are off threefold on average, which passed. Its 12 other rates are off twentyfold, and their changes between like cases by 106%, which missed. The worst are its only two of transition metals: Ti(NMe2)4 with NH3 is ten million times too slow, for no known reason, and Fe(CO)4 with H2, which changes spin, 20,000 times too fast. Its 20 activation energies are off by 7 kJ/mol (42%), which missed. In that order CCSD(T), which lacks that Ti case, is off by 6%, 16%, elevenfold, eightfold and 21%. Four more cases have no calculated rate. Nearly all the rates are of silanes and germanes, and none is of Mo, W, Ru, Rh or Ir, nor of an exchange between centres, a silylation, an addition to an oxo or a transfer of O.", "In 47 random cases with a rate, most of them small, a separate search from other random starts gave one over ten times higher in 1 (2%), by 300,000 times, and over ten times lower in 2.", "DFT refines only the potential's lowest saddle for a stage, unless that fails. "], "molecules": {"WF4I2": {"spin": "singlet", "reacting_bonds": ["W–F 1.84 Å, order 1.08"], "charges_e": ["W +0.73"], "dipole_D": 0.0, "symmetry_number": 8}, "HI": {"spin": "singlet", "reacting_bonds": ["H–I 1.61 Å, order 0.99"], "dipole_D": 0.51, "symmetry_number": 1}, "WF3I3": {"spin": "singlet", "reacting_bonds": ["W–I 2.60 Å, order 1.27"], "charges_e": ["W +0.61"], "dipole_D": 1.47, "symmetry_number": 2}, "HF": {"spin": "singlet", "reacting_bonds": ["H–F 0.93 Å, order 0.97"], "dipole_D": 1.9, "symmetry_number": 1}}, "reaction_enthalpy_at_298_K_kJ_mol": {"ωB97M-V": 60.7, "PW6B95-D3(BJ)": 39.9, "PBE0-D3(BJ)": 39.2, "r²SCAN-D4": 56.7, "CCSD(T)": 35.3, "range": "25.4 kJ/mol, 55% of their mean size", "signs": "agree"}, "of_which_zero_point_kJ_mol": 4.9, "reaction_entropy_at_298_K_J_mol_K": 9.1, "ωB97M-V_reaction_free_energy_at_1_bar_kJ_mol": {"100 °C": 57.7, "200 °C": 57.2, "300 °C": 56.9, "400 °C": 56.5}, "paths": [{"whole_spin": "singlet", "tries": 192, "path": "The lowest found. A lower one may exist.", "stages": [{"saddle_between": "the reactants' complex and the products' complex, by descents in DFT", "imaginary_mode_cm-1": "927i", "enthalpy_over_the_free_reactants_at_298_K_kJ_mol": {"ωB97M-V": 114.3, "PW6B95-D3(BJ)": 110.4, "PBE0-D3(BJ)": 110.4, "r²SCAN-D4": 116.3, "CCSD(T)": 108.6, "range": "7.7 kJ/mol, 7% of their mean size", "signs": "agree"}, "of_which_zero_point_kJ_mol": 1.2, "entropy_at_298_K_J_mol_K": -140.4, "parting": ["W–F 2.05 Å, order 0.61", "H–I 1.74 Å, order 0.71"], "forming": ["W–I 2.89 Å, order 0.60", "H–F 1.34 Å, order 0.23"], "charge_on_the_first_reactants_atoms_e": -0.18, "structure_Å": "W 0.00 0.00 0.00; F -1.38 1.14 -0.41; F -1.25 -0.29 1.60; F 1.01 1.29 -0.88; F 0.73 -1.58 0.62; I 0.63 -1.09 -2.39; I 1.34 1.11 1.99; I -2.15 -1.84 -0.57; H -2.12 -1.13 1.02"}]}], "rates": {"°C": [100, 200, 300, 400], "log10_rate_constant_cm3_per_molecule_and_s": {"ωB97M-V": [-29.5, -26.1, -23.8, -22.1], "PW6B95-D3(BJ)": [-29.0, -25.6, -23.4, -21.8], "PBE0-D3(BJ)": [-29.0, -25.6, -23.4, -21.8], "r²SCAN-D4": [-29.8, -26.3, -24.0, -22.3], "CCSD(T)": [-28.7, -25.4, -23.3, -21.7], "range": [1.1, 0.9, 0.7, 0.6]}, "ωB97M-V_log10_chance_per_collision": [-19.9, -16.5, -14.2, -12.6], "ωB97M-V_limited_at_300_°C_by": "a saddle", "ωB97M-V_tunnelling_factor_at_the_highest_saddle": [1.8, 1.4, 1.3, 1.2]}, "run_times": ["search over shapes, conformers and spins, with the learned potential OrbMol-v2, 4 runs (2 to 7 atoms): 7 to 18 s each on 4 vCPUs (AMD EPYC, Intel Xeon).", "ωB97X-D3(BJ) relaxations and vibrations, and single points in four functionals, in PySCF, 2 runs (7 atoms): 666 to 894 s each on 8 vCPUs (AMD EPYC, Intel Xeon).", "ωB97X-D3(BJ) relaxations and vibrations, and single points in four functionals, in PySCF, 2 runs (2 atoms): 10 to 11 s each on 4 vCPUs (AMD EPYC).", "search for a reaction's path, with the learned potential OrbMol-v2, 2 runs (9 atoms): 231 to 378 s each on 16 vCPUs (AMD EPYC).", "ωB97X-D3(BJ) saddle search and vibrations, and single points in four functionals, in PySCF (9 atoms): 3,411 s on 16 vCPUs (AMD EPYC).", "CCSD(T) in a triple-zeta basis, and MP2 in that and a quadruple-zeta one, in PySCF (9 atoms): 7,048 s on 32 vCPUs (AMD EPYC).", "CCSD(T) in a triple-zeta basis, and MP2 in that and a quadruple-zeta one, in PySCF, 2 runs (7 atoms): 1,739 to 5,207 s each on 16 vCPUs (AMD EPYC).", "CCSD(T) in a triple-zeta basis, and MP2 in that and a quadruple-zeta one, in PySCF, 2 runs (2 atoms): 4 to 5 s each on 4 vCPUs (AMD EPYC)."]}